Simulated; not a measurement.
{"material": "F-43m SiC(110) on P-43n Ag₃PO₄(110)", "family": "junctions of semiconductors and insulators", "design": {"substrate": "Ag3PO4", "film": "SiC", "fit": 1}, "method": "One abrupt interface between two stoichiometric slabs in vacuum, at 0 K, with the film strained to the substrate. Indices are on the axes of each space group's standard setting. Each crystal was relaxed beforehand in r²SCAN+rVV10 in VASP. The learned potential PET-MAD ranked its faces and endings, and with D3 chose the arrangement, and but for magnetic metals and some other magnets set the film's thinning and inner displacements and each slab's far face, which DFT holds as they are. r²SCAN+rVV10 in our DFT code (PAW, 480 eV, dipole correction) relaxed up to 6 Å on each side of the interface, and the same atoms of each slab alone, for up to three pairs of endings. The values are those of the pair with the highest work of separation less the cost of its two cuts, which is the potential's less what the bare slabs gain in DFT. Band edges are those of the unstrained bulk crystals in HSE06, plus any spin–orbit shift from r²SCAN in VASP, lined up by the atoms' potentials in each slab's middle, and followed to the interface along any field there.", "check_against_measurements": {"summary": "The valence offsets were compared with published measurements on 103 pairs, whatever face was measured, and the conduction offsets on 40, many of them derived from measured gaps. They were 0.91 and 0.93 eV off (root mean square). Half of the valence offsets were within 0.38 eV, but 19 missed by over 1 eV, and the worst by 3.9 eV. Sorted afterwards, those with a face that is said to be made neutral by a partly filled plane, or with a warning of a field, did no better than predicting no change, and those with a gap of over 6 eV were about 1.2 eV off. The work and the dipole are unchecked. About a fifth of the library was added after this comparison: most of its magnets, ordered alloys and semimetals, every crystal of over 24 atoms, and those with Pr, Nd or a noble gas.", "properties": {"valence offset": {"bar": "missed, with a mean error in a change of 0.92 eV, against a bar of 0.35 and 1.76 for predicting no change", "least_change_taken_as_resolved": "0.95 eV"}, "conduction offset": {"bar": "missed, with a mean error in a change of 0.70 eV, against a bar of 0.35 and 1.42 for predicting no change", "least_change_taken_as_resolved": "0.95 eV"}}}, "known_limit": "Our DFT code often warns that a k-mesh, which is shifted off Γ, lacks the crystal's symmetry. For 107 bulk crystals with that warning, the HSE06 gaps were within 0.1 eV of VASP's. Its effect on the slabs is untested.", "warnings": ["Nothing tests how far the two crystals would react in time, or whether this interface could be grown. Other faces, endings or oxygen contents can give very different values."], "caution": "Some of these results are doubtful; see the notes after them.", "substrate": {"formula": "Ag3PO4", "space_group": "P-43n", "lattice_lengths_A": [5.982, 5.982, 5.982], "face": "(110)", "cells_in_the_ending": 1, "outer_planes_before_relaxing": "Ag, Ag₂O₂ at 1.0 Å, P₂O₄ at 2.1 Å (the cut goes through a plane of Ag₂, and leaves it partly filled, with Ag)", "on_the_relaxed_bare_face": "each element's outermost atom lies at a depth of 0.0 Å for Ag, 0.2 Å for O and 1.3 Å for P", "hse06_gap_eV": 1.77, "r2scan_rvv10_gap_without_spin_orbit_coupling_eV": 0.56, "spin_orbit_coupling_included": true, "bare_ionisation_energy_eV": 6.36, "bare_electron_affinity_eV": 4.59}, "film": {"formula": "SiC", "space_group": "F-43m", "lattice_lengths_A": [4.35, 4.35, 4.35], "face": "(110)", "cells_in_the_ending": 1, "outer_planes_before_relaxing": "SiC, SiC at 1.5 Å", "on_the_relaxed_bare_face": "each element's outermost atom lies at a depth of 0.0 Å for C and 0.3 Å for Si", "note": "The lattice lengths are the unstrained crystal's, and the bare levels the strained film's.", "hse06_gap_eV": 2.22, "r2scan_rvv10_gap_without_spin_orbit_coupling_eV": 1.68, "spin_orbit_coupling_included": false, "bare_ionisation_energy_eV": 6.53, "bare_electron_affinity_eV": 4.31}, "fit": "4 cells of SiC(110) on 1 of Ag₃PO₄(110), with [1-10] along [001], in 50.6 Å² and 192 atoms; the film is strained by −2.8% and −2.8% in the plane and +1.1% along its normal", "values": {"valence_offset_eV": 0.91, "conduction_offset_eV": 1.36, "work_of_separation_J_per_m2": 2.46, "shortest_distance_across_A": 1.7, "interface_dipole_eV": 1.07, "alignment": "staggered (type II), with the lower conduction edge in Ag₃PO₄ and the higher valence edge in SiC"}, "standard_errors": {"valence_offset_eV": 0.2, "conduction_offset_eV": 0.2, "interface_dipole_eV": 0.2}, "definitions": {"valence_offset_eV": "The film's valence edge less the substrate's.", "conduction_offset_eV": "The film's conduction edge less the substrate's.", "work_of_separation_J_per_m2": "The energy to part the interface into two relaxed slabs, with the film still strained.", "shortest_distance_across_A": "The shortest distance between an atom of the substrate and one of the film.", "interface_dipole_eV": "How far joining raises the film's levels against the substrate's, from where a common vacuum level puts them.", "standard_errors": "Rough allowances for tied endings, a field in a slab, charge in r²SCAN's bands or a semimetal's gap on the k-mesh. They aren't statistical, and leave out the method's own error."}, "search": ["the learned potential PET-MAD, with D3's dispersion, relaxed 32 placings, and has a work of separation of 2.60 J/m² for this one", "Ag₃PO₄ ends, before relaxing and in one cell of its face, in Ag, Ag₂O₂ at 1.0 Å, P₂O₄ at 2.1 Å (the cut goes through a plane of Ag₂, and leaves it partly filled, with Ag)", "SiC ends, before relaxing and in one cell of its face, in SiC, SiC at 1.5 Å"], "other_endings": [], "bonding": "shortest distance across 1.70 Å (Si–O, the film's atom first); contacts within 1.17 times their covalent radii and 0.7 Å of both atoms' shortest: Si–O 4.0 per nm² at 1.70–1.72 Å, C–Ag 7.9 per nm² at 2.27–2.52 Å, Si–Ag 5.9 per nm² at 2.52–2.64 Å", "structure": {"cell_A": [[5.982, 0.0, 0.0], [0.0, 8.46, 0.0], [0.0, 0.0, 56.0]], "symbols": "Ag O O Ag Ag P P O O O O Ag Ag O O Ag Ag O O Ag Ag P P O O O O Ag Ag O O Ag Ag O O Ag Ag P P O O O O Ag Ag O O Ag Ag O O Ag Ag P P O O O O Ag Ag O O Ag Ag O O Ag Ag P P O O O O Ag Ag O O Ag Ag O O Ag Ag P P O O O O Ag Ag O O Ag Si C Si C Si C Si C Si C Si C Si C Si C Si C Si C Si C Si C Si C Si C Si C Si C Si C Si C Si C Si C Si C Si C Si C Si C Si C Si C Si C Si C Si C Si C Si C Si C Si C Si C Si C Si C Si C Si C Si C Si C Si C Si C Si C Si C Si C Si C Si C Si C", "substrate_atoms": 96, "positions_from_the_learned_potential_A": [[5.54, 6.86, 6.64], [4.98, 4.51, 6.93], [1.56, 8.36, 6.86], [5.74, 1.02, 7.42], [3.03, 3.54, 7.31], [5.96, 4.26, 8.09], [2.69, 8.44, 7.89], [3.57, 7.17, 7.87], [3.6, 1.22, 7.64], [0.92, 3.06, 7.83], [0.85, 5.51, 8.35], [3.13, 5.5, 9.3], [5.92, 7.22, 9.42], [5.11, 3.98, 9.39], [2.06, 0.13, 9.33], [4.88, 1.98, 10.13], [1.93, 2.2, 10.1], [5.07, 8.46, 11.07], [2.11, 4.24, 11.05], [5.95, 5.13, 11.34], [2.92, 7.51, 11.27], [0.0, 0.0, 12.34], [2.99, 4.23, 12.34], [3.88, 2.97, 12.34], [3.88, 5.49, 12.34], [0.89, 7.2, 12.34], [0.89, 1.26, 12.34], [2.99, 1.06, 13.4], [0.0, 3.17, 13.4], [5.09, 0.0, 13.6], [2.1, 4.23, 13.6], [4.49, 6.34, 14.45], [1.5, 6.34, 14.45], [5.09, 4.23, 15.31], [2.1, 0.0, 15.31], [0.0, 1.06, 15.51], [2.99, 3.17, 15.51], [0.0, 4.23, 16.57], [2.99, 0.0, 16.57], [3.88, 7.2, 16.57], [3.88, 1.26, 16.57], [0.89, 2.97, 16.57], [0.89, 5.49, 16.57], [2.99, 5.29, 17.63], [0.0, 7.4, 17.63], [5.09, 4.23, 17.83], [2.1, 0.0, 17.83], [4.49, 2.11, 18.68], [1.5, 2.11, 18.68], [5.09, 0.0, 19.54], [2.1, 4.23, 19.54], [0.0, 5.29, 19.74], [2.99, 7.4, 19.74], [0.0, 0.0, 20.8], [2.99, 4.23, 20.8], [3.88, 2.97, 20.8], [3.88, 5.49, 20.8], [0.89, 7.2, 20.8], [0.89, 1.26, 20.8], [2.99, 1.06, 21.86], [0.0, 3.17, 21.86], [5.09, 0.0, 22.06], [2.1, 4.23, 22.06], [4.49, 6.34, 22.91], [1.5, 6.34, 22.91], [5.09, 4.23, 23.77], [2.1, 0.0, 23.77], [0.0, 1.06, 23.97], [2.99, 3.17, 23.97], [0.0, 4.23, 25.03], [2.99, 0.0, 25.03], [3.88, 7.2, 25.03], [3.88, 1.26, 25.03], [0.89, 2.97, 25.03], [0.89, 5.49, 25.03], [2.92, 5.08, 26.08], [5.92, 7.52, 26.13], [5.09, 4.23, 26.31], [2.08, 0.01, 26.3], [5.11, 1.97, 27.05], [2.09, 2.19, 27.09], [5.19, 0.15, 28.43], [2.38, 4.03, 28.33], [0.28, 5.31, 28.05], [3.34, 7.29, 27.82], [0.44, 8.4, 29.35], [3.51, 4.27, 29.35], [4.65, 3.25, 29.18], [4.08, 5.68, 29.22], [1.21, 7.13, 29.0], [1.33, 1.18, 29.24], [3.48, 1.37, 30.12], [0.38, 2.98, 30.69], [5.85, 8.21, 30.8], [2.86, 4.03, 30.77], [3.01, 7.16, 30.8], [1.26, 2.9, 49.1], [5.75, 3.75, 49.36], [5.75, 4.8, 47.83], [1.26, 1.63, 47.78], [1.27, 2.69, 46.21], [5.75, 3.77, 46.23], [5.75, 4.8, 44.68], [1.27, 1.64, 44.67], [1.27, 2.69, 43.12], [5.75, 3.76, 43.12], [5.75, 4.8, 41.57], [1.27, 1.65, 41.57], [1.27, 2.69, 40.02], [5.75, 3.76, 40.02], [5.75, 4.8, 38.46], [1.27, 1.65, 38.46], [1.27, 2.69, 36.91], [5.75, 3.76, 36.92], [5.75, 4.81, 35.37], [1.26, 1.66, 35.37], [1.25, 2.7, 33.8], [5.74, 3.77, 33.81], [5.78, 4.98, 32.36], [1.23, 1.66, 32.3], [1.26, 7.13, 49.1], [5.75, 7.98, 49.36], [5.75, 0.57, 47.83], [1.26, 5.86, 47.78], [1.27, 6.92, 46.21], [5.75, 8.0, 46.23], [5.75, 0.57, 44.68], [1.27, 5.87, 44.67], [1.27, 6.92, 43.12], [5.75, 7.99, 43.12], [5.75, 0.57, 41.57], [1.27, 5.88, 41.57], [1.27, 6.92, 40.02], [5.75, 7.99, 40.02], [5.75, 0.57, 38.46], [1.27, 5.88, 38.46], [1.27, 6.91, 36.91], [5.75, 7.99, 36.91], [5.76, 0.57, 35.34], [1.27, 5.87, 35.37], [1.26, 6.89, 33.79], [5.76, 7.97, 33.8], [5.77, 0.59, 32.26], [1.32, 5.86, 32.28], [4.25, 2.9, 49.1], [2.76, 3.75, 49.36], [2.76, 4.8, 47.83], [4.26, 1.63, 47.78], [4.26, 2.69, 46.21], [2.76, 3.77, 46.23], [2.76, 4.8, 44.68], [4.26, 1.64, 44.67], [4.26, 2.69, 43.12], [2.76, 3.76, 43.12], [2.76, 4.8, 41.57], [4.26, 1.65, 41.57], [4.26, 2.69, 40.02], [2.76, 3.76, 40.02], [2.76, 4.8, 38.46], [4.26, 1.65, 38.46], [4.26, 2.68, 36.9], [2.76, 3.76, 36.91], [2.76, 4.79, 35.34], [4.26, 1.65, 35.34], [4.26, 2.68, 33.74], [2.77, 3.74, 33.78], [2.79, 4.84, 32.27], [4.26, 1.58, 32.26], [4.25, 7.13, 49.1], [2.76, 7.98, 49.36], [2.76, 0.57, 47.83], [4.26, 5.86, 47.78], [4.26, 6.92, 46.21], [2.76, 8.0, 46.23], [2.76, 0.57, 44.68], [4.26, 5.87, 44.67], [4.26, 6.92, 43.12], [2.76, 7.99, 43.12], [2.76, 0.57, 41.57], [4.26, 5.88, 41.57], [4.26, 6.92, 40.02], [2.76, 7.99, 40.02], [2.76, 0.57, 38.46], [4.26, 5.88, 38.46], [4.26, 6.92, 36.91], [2.76, 7.99, 36.92], [2.76, 0.58, 35.38], [4.25, 5.88, 35.37], [4.26, 6.92, 33.8], [2.75, 7.97, 33.86], [2.73, 0.69, 32.43], [4.25, 5.88, 32.3]], "relaxed_positions_A": [[5.54, 6.86, 6.64], [4.98, 4.51, 6.93], [1.56, 8.36, 6.86], [5.74, 1.02, 7.42], [3.03, 3.54, 7.31], [5.96, 4.26, 8.09], [2.69, 8.44, 7.89], [3.57, 7.17, 7.87], [3.6, 1.22, 7.64], [0.92, 3.06, 7.83], [0.85, 5.51, 8.35], [3.13, 5.5, 9.3], [5.92, 7.22, 9.42], [5.11, 3.98, 9.39], [2.06, 0.13, 9.33], [4.88, 1.98, 10.13], [1.93, 2.2, 10.1], [5.07, 8.46, 11.07], [2.11, 4.24, 11.05], [5.95, 5.13, 11.34], [2.92, 7.51, 11.27], [0.0, 0.0, 12.34], [2.99, 4.23, 12.34], [3.88, 2.97, 12.34], [3.88, 5.49, 12.34], [0.89, 7.2, 12.34], [0.89, 1.26, 12.34], [2.99, 1.06, 13.4], [0.0, 3.17, 13.4], [5.09, 0.0, 13.6], [2.1, 4.23, 13.6], [4.49, 6.34, 14.45], [1.5, 6.34, 14.45], [5.09, 4.23, 15.31], [2.1, 0.0, 15.31], [0.0, 1.06, 15.51], [2.99, 3.17, 15.51], [0.0, 4.23, 16.57], [2.99, 0.0, 16.57], [3.88, 7.2, 16.57], [3.88, 1.26, 16.57], [0.89, 2.97, 16.57], [0.89, 5.49, 16.57], [2.99, 5.29, 17.63], [0.0, 7.4, 17.63], [5.09, 4.23, 17.83], [2.1, 0.0, 17.83], [4.49, 2.11, 18.68], [1.5, 2.11, 18.68], [5.09, 0.0, 19.54], [2.1, 4.23, 19.54], [0.0, 5.29, 19.74], [2.99, 7.4, 19.74], [0.0, 0.0, 20.8], [2.99, 4.23, 20.8], [3.88, 2.97, 20.8], [3.88, 5.49, 20.8], [0.89, 7.2, 20.8], [0.89, 1.26, 20.8], [2.99, 1.06, 21.86], [0.0, 3.17, 21.86], [5.09, 0.0, 22.06], [2.1, 4.23, 22.06], [4.49, 6.34, 22.91], [1.5, 6.34, 22.91], [5.09, 4.23, 23.77], [2.1, 0.0, 23.77], [0.0, 1.06, 23.97], [2.99, 3.17, 23.97], [0.0, 4.23, 25.03], [2.99, 0.0, 25.03], [3.88, 7.2, 25.03], [3.88, 1.26, 25.03], [0.89, 2.97, 25.03], [0.89, 5.49, 25.03], [2.93, 5.11, 26.09], [5.92, 7.5, 26.17], [5.09, 4.23, 26.3], [2.08, 0.01, 26.29], [5.02, 2.0, 27.06], [2.02, 2.18, 27.12], [5.14, 0.2, 28.42], [2.37, 4.04, 28.3], [0.24, 5.28, 28.09], [3.3, 7.33, 27.86], [0.39, 8.42, 29.34], [3.48, 4.3, 29.33], [4.65, 3.31, 29.16], [4.02, 5.73, 29.23], [1.14, 7.15, 28.93], [1.31, 1.19, 29.25], [3.47, 1.4, 30.11], [0.36, 2.97, 30.68], [5.83, 8.2, 30.79], [2.84, 4.04, 30.75], [2.94, 7.19, 30.83], [1.26, 2.88, 49.12], [5.75, 3.74, 49.38], [5.75, 4.78, 47.85], [1.27, 1.61, 47.8], [1.27, 2.67, 46.23], [5.76, 3.75, 46.25], [5.76, 4.78, 44.7], [1.27, 1.63, 44.69], [1.27, 2.67, 43.14], [5.76, 3.75, 43.14], [5.76, 4.78, 41.59], [1.27, 1.63, 41.59], [1.27, 2.67, 40.04], [5.76, 3.75, 40.04], [5.76, 4.78, 38.48], [1.27, 1.63, 38.48], [1.27, 2.67, 36.93], [5.75, 3.74, 36.93], [5.75, 4.79, 35.39], [1.27, 1.64, 35.38], [1.26, 2.68, 33.82], [5.75, 3.75, 33.82], [5.8, 4.94, 32.37], [1.22, 1.64, 32.31], [1.26, 7.11, 49.12], [5.75, 7.97, 49.38], [5.75, 0.55, 47.85], [1.27, 5.84, 47.8], [1.27, 6.9, 46.23], [5.76, 7.98, 46.25], [5.76, 0.55, 44.7], [1.27, 5.86, 44.69], [1.27, 6.9, 43.14], [5.76, 7.98, 43.14], [5.76, 0.55, 41.59], [1.27, 5.86, 41.59], [1.27, 6.9, 40.04], [5.76, 7.98, 40.04], [5.76, 0.55, 38.48], [1.27, 5.86, 38.48], [1.27, 6.9, 36.92], [5.76, 7.98, 36.92], [5.76, 0.55, 35.36], [1.27, 5.85, 35.38], [1.27, 6.88, 33.8], [5.77, 7.95, 33.8], [5.75, 0.57, 32.27], [1.34, 5.87, 32.26], [4.26, 2.88, 49.12], [2.76, 3.74, 49.38], [2.76, 4.78, 47.85], [4.26, 1.61, 47.8], [4.26, 2.67, 46.23], [2.76, 3.75, 46.25], [2.77, 4.78, 44.7], [4.26, 1.63, 44.69], [4.26, 2.67, 43.14], [2.77, 3.75, 43.14], [2.77, 4.78, 41.59], [4.26, 1.63, 41.59], [4.26, 2.67, 40.04], [2.77, 3.75, 40.04], [2.77, 4.78, 38.48], [4.26, 1.63, 38.48], [4.26, 2.67, 36.92], [2.77, 3.74, 36.92], [2.77, 4.78, 35.36], [4.27, 1.64, 35.35], [4.26, 2.67, 33.76], [2.76, 3.73, 33.78], [2.8, 4.83, 32.28], [4.25, 1.56, 32.26], [4.26, 7.11, 49.12], [2.76, 7.97, 49.38], [2.76, 0.55, 47.85], [4.26, 5.84, 47.8], [4.26, 6.9, 46.23], [2.76, 7.98, 46.25], [2.77, 0.55, 44.7], [4.26, 5.86, 44.69], [4.26, 6.9, 43.14], [2.77, 7.98, 43.14], [2.77, 0.55, 41.59], [4.26, 5.86, 41.59], [4.26, 6.9, 40.04], [2.77, 7.98, 40.04], [2.77, 0.55, 38.48], [4.26, 5.86, 38.48], [4.26, 6.9, 36.93], [2.77, 7.97, 36.94], [2.77, 0.56, 35.4], [4.26, 5.86, 35.38], [4.27, 6.89, 33.81], [2.76, 7.95, 33.88], [2.72, 0.65, 32.44], [4.27, 5.86, 32.29]], "largest_force_eV_per_A": 0.022}, "notes_on_the_results": {"warnings": ["Ag₃PO₄'s bare levels, and so the dipole, are those of its partly filled plane, and may be far from a real surface's. So may the line-up, where the crystals hardly bond.", "In r²SCAN's narrower gaps the two crystals' bands overlap, so charge that passes between them may make the offsets too small.", "The joined cell has rearranged, moving an atom of Ag in Ag₃PO₄ by 1.8 Å, and another search could end elsewhere.", "Alone, the slab of Ag₃PO₄ has rearranged, moving an atom of Ag by 1.4 Å, much as in the joined cell. Its bare levels are that slab's, and the work is measured against it."]}, "run_times": ["structure search with the learned potential PET-MAD and D3 (192 atoms): 730 s on 16 vCPUs (AMD EPYC).", "r²SCAN+rVV10 potentials and edges of a bulk crystal in our DFT code, 2 runs (2 to 16 atoms): 6 to 12 s each on 16 vCPUs (Intel Xeon).", "HSE06 band edges of a bulk crystal in our DFT code, 2 runs (2 to 16 atoms): 8 to 15 s each on 16 vCPUs (AMD EPYC, Intel Xeon).", "r²SCAN+rVV10 relaxation of a slab in our DFT code, 3 runs (96 to 192 atoms): 99 to 1,209 s each on 16 vCPUs (Intel Xeon).", "r²SCAN+rVV10 single point of a slab in our DFT code, 3 runs (96 to 192 atoms): 59 to 943 s each on 16 vCPUs (Intel Xeon)."]}